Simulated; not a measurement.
{"reaction": "CoCp2 + HI → CoCpI + CpH", "what": "Protolysis in the gas: the I of HI takes the place of Cp on Co, and that leaves with its H.", "abbreviations": {"CpH": "cyclopentadiene, C5H6", "Cp": "cyclopentadienyl, C5H5"}, "about": "One reaction of two uncharged molecules in the gas. The first is a precursor for atomic layer or chemical vapour deposition, a fragment of one or the product of its earlier exchanges, and the other a co-reactant, etchant, by-product or radical that it may meet. Such reactions run where doses overlap, and are only analogues of those on a surface. The reaction was listed by rule, so the same pair may react faster in another way, and its molecules may never have been made. Each is taken as a monomer, though some, such as BH3 and many of Al's, dimerise. Formulas show which atoms are joined, and no multiple bonds.", "method": {"program": "PySCF 2.15.1, in Gaussian basis sets with density fitting. Elements beyond Kr have scalar-relativistic core potentials, and lighter ones no relativity.", "search": "The learned potential OrbMol-v2 searched each molecule's shapes, conformers and spins. It sought the path from random guesses with the bonds half made, and by drawing the free molecules together, and followed each saddle down on both sides. Isomers of one complex are taken to interconvert freely.", "structures": "The lowest few forms of each molecule and the lowest path's saddles were relaxed in ωB97X-D3(BJ), in def2-TZVP with def2-SVP on C and H. So were that path's intermediates, and the reactants' complex and the deepest one where the potential binds them by over 34 kJ/mol, in one whole spin. That functional also gave the harmonic vibrations (by finite differences), the dipoles, the Mayer bond orders and the Hirshfeld charges, whose free atoms are spherical, spin-restricted Hartree–Fock ones.", "energies": "Single points on those structures in def2-TZVPD, with no counterpoise correction. ωB97M-V is the main method, and each molecule has the spin that is lowest in it. Open shells are unrestricted, and so is a singlet saddle, pair's complex or molecule with a partly filled d shell, where ωB97X-D3(BJ) finds that lower. Those states were tested for stability only in that functional, from which the others start. The d⁰ molecules of Cr, Ru and Os were tested too, unless a doubt says otherwise, but are taken as open shells only where all four functionals prefer that by 8 kJ/mol or more, since exact exchange favours it. Other singlet molecules are restricted and untested. r²SCAN has no exact exchange, and usually puts barriers too low. Spin–orbit coupling is left out, but for the levels of free O, OH and halogen atoms, which are from separate first-order PBE0 runs in our DFT code.", "thermal_terms": "Ideal gases at 1 bar, of rigid rotors with unscaled harmonic vibrations, each in one conformer. The entropy of modes under about 100 cm⁻¹ is damped by Grimme's formula. All the methods share these terms.", "rates": "Transition-state theory from the free reactants over each saddle, with Eckart's tunnelling. That is in series with their meeting, as hard spheres 5 Å across, and with the products' parting, by detailed balance with such a meeting (or for a single product, with its falling apart at kT/h). They're forward rates, in the limit of high pressure, with any complex in a steady state. An error of 10 kJ/mol changes one eightfold at 300 °C. The shared entropies' error can be tenfold too, and isn't in the spread."}, "known_errors": ["Against measurements on small molecules, ωB97M-V missed three of our five marks. Its reaction enthalpies are off by 7 kJ/mol on average (8%) in 27 cases with no transition metal, which passed, and by 20 (24%) in 14 with one, which missed. Its 16 rates of abstraction are off threefold on average, which passed. Its 12 other rates are off twentyfold, and their changes between like cases by 106%, which missed. The worst are its only two of transition metals: Ti(NMe2)4 with NH3 is ten million times too slow, for no known reason, and Fe(CO)4 with H2, which changes spin, 20,000 times too fast. Its 20 activation energies are off by 7 kJ/mol (42%), which missed. In that order CCSD(T), which lacks that Ti case, is off by 6%, 16%, elevenfold, eightfold and 21%. Four more cases have no calculated rate. Nearly all the rates are of silanes and germanes, and none is of Mo, W, Ru, Rh or Ir, nor of an exchange between centres, a silylation, an addition to an oxo or a transfer of O.", "In 47 random cases with a rate, most of them small, a separate search from other random starts gave one over ten times higher in 1 (2%), by 300,000 times, and over ten times lower in 2.", "DFT refines only the potential's lowest saddle for a stage, unless that fails. "], "molecules": {"CoCp2": {"spin": "doublet", "other_spins_over_it_kJ_mol": {"quartet": {"ωB97M-V": 6.2, "PW6B95-D3(BJ)": 14.9, "PBE0-D3(BJ)": 9.6, "r²SCAN-D4": 52.0}}, "reacting_bonds": ["Co–C 2.08 Å, order 0.49; summed over that group's 5 donor atoms, 2.18"], "charges_e": ["Co +0.12"], "dipole_D": 0.0, "symmetry_number": 10}, "HI": {"spin": "singlet", "reacting_bonds": ["H–I 1.61 Å, order 0.99"], "dipole_D": 0.51, "symmetry_number": 1}, "CoCpI": {"spin": "quartet", "reacting_bonds": ["Co–I 2.43 Å, order 1.13"], "charges_e": ["Co +0.26"], "dipole_D": 3.7, "symmetry_number": 5}, "CpH": {"spin": "singlet", "reacting_bonds": ["H–C 1.11 Å, order 0.92"], "dipole_D": 0.49, "symmetry_number": 2}}, "reaction_enthalpy_at_298_K_kJ_mol": {"ωB97M-V": -25.3, "PW6B95-D3(BJ)": -14.6, "PBE0-D3(BJ)": -28.4, "r²SCAN-D4": 22.7, "range": "51.1 kJ/mol, 225% of their mean size", "signs": "differ"}, "of_which_zero_point_kJ_mol": 11.3, "reaction_entropy_at_298_K_J_mol_K": 52.5, "ωB97M-V_reaction_free_energy_at_1_bar_kJ_mol": {"100 °C": -44.7, "200 °C": -49.4, "300 °C": -53.7, "400 °C": -57.9}, "paths": [{"whole_spin": "doublet", "tries": 264, "path": "The lowest found. A lower one may exist.", "stages": [{"saddle_between": "the reactants' complex and an intermediate that of the reacting bonds has only the old Co–C and the new H–C, by descents on the potential, whose saddle is like this one", "imaginary_mode_cm-1": "886i", "enthalpy_over_the_free_reactants_at_298_K_kJ_mol": {"ωB97M-V": 65.5, "PW6B95-D3(BJ)": 51.4, "PBE0-D3(BJ)": 34.4, "r²SCAN-D4": 19.1, "range": "46.4 kJ/mol, 109% of their mean size", "signs": "agree"}, "of_which_zero_point_kJ_mol": 5.2, "entropy_at_298_K_J_mol_K": -145.3, "parting": ["Co–C 2.07 Å, order 0.46; summed over that group's 5 donor atoms, 2.16", "H–I 1.99 Å, order 0.52"], "forming": ["Co–I 4.00 Å, order 0.07", "H–C 1.35 Å, order 0.44"], "charge_on_the_first_reactants_atoms_e": 0.37, "spin_on_them": 0.92, "structure_Å": "Co 0.00 0.00 0.00; C 0.90 1.22 -1.42; H 1.68 1.93 -1.14; C -0.48 1.47 -1.42; H -0.96 2.42 -1.20; C -1.20 0.26 -1.85; H -2.01 0.32 -2.59; C -0.15 -0.75 -1.95; H -0.33 -1.80 -2.21; C 1.11 -0.16 -1.75; H 2.07 -0.68 -1.76; C -0.81 -1.20 1.51; H -1.60 -1.93 1.33; C 0.61 -1.42 1.37; H 1.08 -2.37 1.09; C 1.30 -0.22 1.69; H 2.37 -0.06 1.66; C 0.30 0.77 1.90; H 0.49 1.83 2.10; C -1.00 0.15 1.83; H -1.96 0.65 1.94; I -3.97 -0.51 -0.22; H -2.17 -0.08 -0.98"}, {"saddle_between": "an intermediate that of the reacting bonds has only the old Co–C and the new H–C and the products' complex, by descents in DFT", "imaginary_mode_cm-1": "53i", "enthalpy_over_the_free_reactants_at_298_K_kJ_mol": {"ωB97M-V": 63.7, "PW6B95-D3(BJ)": 58.6, "PBE0-D3(BJ)": 48.4, "r²SCAN-D4": 26.8, "range": "36.9 kJ/mol, 75% of their mean size", "signs": "agree"}, "of_which_zero_point_kJ_mol": 21.7, "entropy_at_298_K_J_mol_K": -151.2, "parting": ["Co–C 2.04 Å, order 0.49; summed over that group's 5 donor atoms, 2.04", "H–I 2.81 Å, order 0.06"], "forming": ["Co–I 3.80 Å, order 0.15", "H–C 1.10 Å, order 0.88"], "charge_on_the_first_reactants_atoms_e": 0.59, "spin_on_them": 0.96, "structure_Å": "Co 0.00 0.00 0.00; C 0.65 1.40 -1.37; H 1.21 2.30 -1.12; C -0.74 1.29 -1.39; H -1.45 2.07 -1.11; C -1.09 -0.07 -1.78; H -2.10 -0.47 -1.80; C 0.09 -0.77 -2.02; H 0.18 -1.83 -2.24; C 1.26 0.18 -2.05; H 1.55 0.40 -3.09; C -1.42 -0.63 1.45; H -2.43 -0.98 1.23; C -0.23 -1.45 1.45; H -0.16 -2.51 1.22; C 0.87 -0.63 1.80; H 1.91 -0.97 1.84; C 0.40 0.71 1.88; H 1.00 1.59 2.09; C -1.04 0.69 1.71; H -1.69 1.57 1.73; I 2.47 -2.84 -0.51; H 2.15 -0.25 -1.55"}], "lowest_complexes_found": [{"what": "the products' complex", "enthalpy_over_the_free_reactants_at_298_K_kJ_mol": {"ωB97M-V": -43.9, "PW6B95-D3(BJ)": -37.1, "PBE0-D3(BJ)": -52.1, "r²SCAN-D4": -55.3, "range": "18.2 kJ/mol, 39% of their mean size", "signs": "agree"}, "entropy_at_298_K_J_mol_K": -135.6, "parting": ["Co–C 2.12 Å, order 0.53; summed over that group's 5 donor atoms, 1.05", "H–I 5.21 Å, order 0.00"], "forming": ["Co–I 2.50 Å, order 0.96", "H–C 1.10 Å, order 0.92"], "charge_on_the_first_reactants_atoms_e": 0.23, "spin_on_them": 0.99}, {"what": "an intermediate that of the reacting bonds has only the old Co–C and the new H–C", "enthalpy_over_the_free_reactants_at_298_K_kJ_mol": {"ωB97M-V": 69.4, "PW6B95-D3(BJ)": 60.5, "PBE0-D3(BJ)": 45.4, "r²SCAN-D4": 26.5, "range": "42.9 kJ/mol, 85% of their mean size", "signs": "agree"}, "entropy_at_298_K_J_mol_K": -140.1, "parting": ["Co–C 2.07 Å, order 0.46; summed over that group's 5 donor atoms, 2.10", "H–I 2.34 Å, order 0.31"], "forming": ["Co–I 4.16 Å, order 0.06", "H–C 1.16 Å, order 0.71"], "charge_on_the_first_reactants_atoms_e": 0.58, "spin_on_them": 0.96}]}, {"whole_spin": "quartet", "tries": 208, "path": "The lowest found. A lower one may exist.", "stages": [{"imaginary_mode_cm-1": "84i", "enthalpy_over_the_free_reactants_at_298_K_kJ_mol": {"ωB97M-V": 60.2, "PW6B95-D3(BJ)": 60.1, "PBE0-D3(BJ)": 41.3, "r²SCAN-D4": 84.3, "range": "43.0 kJ/mol, 70% of their mean size", "signs": "agree"}, "of_which_zero_point_kJ_mol": 1.2, "entropy_at_298_K_J_mol_K": -124.3, "parting": ["Co–C 2.18 Å, order 0.43; summed over that group's 5 donor atoms, 1.25", "H–I 1.66 Å, order 0.81"], "forming": ["Co–I 3.19 Å, order 0.22", "H–C 1.88 Å, order 0.12"], "charge_on_the_first_reactants_atoms_e": -0.01, "spin_on_them": 2.96, "structure_Å": "Co 0.00 0.00 0.00; C -0.77 1.66 1.37; H -0.15 2.10 2.15; C -0.92 2.14 0.05; H -0.42 3.01 -0.37; C -1.79 1.26 -0.65; H -2.09 1.36 -1.69; C -2.18 0.23 0.24; H -2.87 -0.59 0.02; C -1.55 0.47 1.50; H -1.66 -0.13 2.41; C 1.59 -1.22 -1.87; H 1.21 -1.72 -2.76; C 2.29 -1.84 -0.80; H 2.59 -2.89 -0.76; C 2.60 -0.85 0.16; H 3.13 -1.01 1.10; C 2.12 0.40 -0.31; H 2.33 1.37 0.13; C 1.49 0.16 -1.59; H 1.13 0.93 -2.28; I -0.60 -3.01 0.86; H 0.79 -2.55 0.08"}]}], "rates": {"whole_spin": "quartet", "°C": [100, 200, 300, 400], "log10_rate_constant_cm3_per_molecule_and_s": {"ωB97M-V": [-21.4, -19.5, -18.2, -17.3], "PW6B95-D3(BJ)": [-21.4, -19.5, -18.2, -17.3], "PBE0-D3(BJ)": [-18.7, -17.4, -16.5, -15.8], "r²SCAN-D4": [-24.8, -22.1, -20.4, -19.2], "range": [6.1, 4.7, 3.9, 3.4]}, "ωB97M-V_log10_chance_per_collision": [-11.8, -9.9, -8.7, -7.8], "ωB97M-V_limited_at_300_°C_by": "a saddle", "ωB97M-V_tunnelling_factor_at_the_highest_saddle": [1.0, 1.0, 1.0, 1.0]}, "doubts": ["Some of these results are doubtful; see the notes after them."], "notes_on_the_results": {"doubts": ["The rate is the quartet path's, which the reactants in their lowest spins can reach only by a change of spin. That crossing wasn't calculated, and can make it far slower.", "The doublet path, which the reactants enter with no crossing, gives a log10 rate constant of -20.1 at 300 °C in ωB97M-V, which is what would remain if they never crossed on the way in."]}, "run_times": ["search over shapes, conformers and spins, with the learned potential OrbMol-v2, 4 runs (2 to 21 atoms): 7 to 168 s each on 4 vCPUs (AMD EPYC, Intel Xeon).", "ωB97X-D3(BJ) relaxations and vibrations, and single points in four functionals, in PySCF, 2 runs (12 to 21 atoms): 2,595 to 5,357 s each on 8 vCPUs (AMD EPYC).", "ωB97X-D3(BJ) relaxations and vibrations, and single points in four functionals, in PySCF, 2 runs (2 to 11 atoms): 11 to 154 s each on 4 vCPUs (AMD EPYC).", "search for a reaction's path, with the learned potential OrbMol-v2, 4 runs (23 atoms): 849 to 2,049 s each on 16 vCPUs (AMD EPYC).", "ωB97X-D3(BJ) saddle search and vibrations, and single points in four functionals, in PySCF, 3 runs (23 atoms): 7,936 to 15,141 s each on 8 vCPUs (AMD EPYC).", "ωB97X-D3(BJ) relaxation of a complex, its vibrations, and single points in four functionals, in PySCF, 2 runs (23 atoms): 9,158 to 9,395 s each on 8 vCPUs (AMD EPYC)."]}